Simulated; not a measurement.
{"material": "Fd-3m Lu₂Sn₂O₇(110) on F-43m AlSb(110)", "family": "junctions of semiconductors and insulators", "design": {"substrate": "AlSb", "film": "Lu2Sn2O7", "fit": 1}, "method": "One abrupt interface between two stoichiometric slabs in vacuum, at 0 K, with the film strained to the substrate. Indices are on the axes of each space group's standard setting. Each crystal was relaxed beforehand in r²SCAN+rVV10 in VASP. The learned potential PET-MAD ranked its faces and endings, and with D3 chose the arrangement, and but for magnetic metals and some other magnets set the film's thinning and inner displacements and each slab's far face, which DFT holds as they are. r²SCAN+rVV10 in our DFT code (PAW, 480 eV, dipole correction) relaxed up to 6 Å on each side of the interface, and the same atoms of each slab alone, for up to three pairs of endings. The values are those of the pair with the highest work of separation less the cost of its two cuts, which is the potential's less what the bare slabs gain in DFT. Band edges are those of the unstrained bulk crystals in HSE06, plus any spin–orbit shift from r²SCAN in VASP, lined up by the atoms' potentials in each slab's middle, and followed to the interface along any field there.", "check_against_measurements": {"summary": "The valence offsets were compared with published measurements on 103 pairs, whatever face was measured, and the conduction offsets on 40, many of them derived from measured gaps. They were 0.91 and 0.93 eV off (root mean square). Half of the valence offsets were within 0.38 eV, but 19 missed by over 1 eV, and the worst by 3.9 eV. Sorted afterwards, those with a face that is said to be made neutral by a partly filled plane, or with a warning of a field, did no better than predicting no change, and those with a gap of over 6 eV were about 1.2 eV off. The work and the dipole are unchecked. About a fifth of the library was added after this comparison: most of its magnets, ordered alloys and semimetals, every crystal of over 24 atoms, and those with Pr, Nd or a noble gas.", "properties": {"valence offset": {"bar": "missed, with a mean error in a change of 0.92 eV, against a bar of 0.35 and 1.76 for predicting no change", "least_change_taken_as_resolved": "0.95 eV"}, "conduction offset": {"bar": "missed, with a mean error in a change of 0.70 eV, against a bar of 0.35 and 1.42 for predicting no change", "least_change_taken_as_resolved": "0.95 eV"}}}, "known_limit": "Where our DFT code holds a lanthanide's 4f shell in the core, it uses pslibrary's PAW files with an added f projector. That projector was set by agreement with VASP, so a repeat in VASP isn't wholly independent. Our DFT code often warns that a k-mesh, which is shifted off Γ, lacks the crystal's symmetry. For 107 bulk crystals with that warning, the HSE06 gaps were within 0.1 eV of VASP's. Its effect on the slabs is untested.", "warnings": ["The 4f electrons of Lu are held in the core, as for a trivalent atom, by pslibrary's PAW files with an added f projector that was set by agreement with VASP.", "Nothing tests how far the two crystals would react in time, or whether this interface could be grown. Other faces, endings or oxygen contents can give very different values."], "caution": "Some of these results are doubtful; see the notes after them.", "substrate": {"formula": "AlSb", "space_group": "F-43m", "lattice_lengths_A": [6.165, 6.165, 6.165], "face": "(110)", "cells_in_the_ending": 1, "outer_planes_before_relaxing": "AlSb, AlSb at 2.2 Å", "on_the_relaxed_bare_face": "each element's outermost atom lies at a depth of 0.0 Å for Sb and 0.8 Å for Al", "hse06_gap_eV": 1.55, "r2scan_rvv10_gap_without_spin_orbit_coupling_eV": 1.45, "spin_orbit_coupling_included": true, "bare_ionisation_energy_eV": 5.07, "bare_electron_affinity_eV": 3.51}, "film": {"formula": "Lu2Sn2O7", "space_group": "Fd-3m", "lattice_lengths_A": [10.24, 10.24, 10.24], "face": "(110)", "cells_in_the_ending": 1, "outer_planes_before_relaxing": "LuSnO₂, O₂ at 0.5 Å, Lu₂Sn₂O₆ at 2.0 Å (the cut goes through a plane of Lu₂Sn₂O₄, and leaves it partly filled, with LuSnO₂)", "on_the_relaxed_bare_face": "each element's outermost atom lies at a depth of 0.0 Å for O, 0.1 Å for Sn and 0.3 Å for Lu", "note": "The lattice lengths are the unstrained crystal's, and the bare levels the strained film's.", "hse06_gap_eV": 4.45, "r2scan_rvv10_gap_without_spin_orbit_coupling_eV": 3.46, "spin_orbit_coupling_included": true, "bare_ionisation_energy_eV": 7.25, "bare_electron_affinity_eV": 2.8}, "fit": "1 cell of Lu₂Sn₂O₇(110) on 3 of AlSb(110), with [1-10] along [1-1-2], in 80.6 Å² and 176 atoms; the film is strained by +4.3% and +4.3% in the plane and −2.7% along its normal", "values": {"valence_offset_eV": -2.89, "conduction_offset_eV": 0.01, "work_of_separation_J_per_m2": 1.16, "shortest_distance_across_A": 1.78, "interface_dipole_eV": -0.7, "alignment": "between types I and II, as the two conduction edges are nearly level"}, "standard_errors": {}, "definitions": {"valence_offset_eV": "The film's valence edge less the substrate's.", "conduction_offset_eV": "The film's conduction edge less the substrate's.", "work_of_separation_J_per_m2": "The energy to part the interface into two relaxed slabs, with the film still strained.", "shortest_distance_across_A": "The shortest distance between an atom of the substrate and one of the film.", "interface_dipole_eV": "How far joining raises the film's levels against the substrate's, from where a common vacuum level puts them."}, "search": ["the learned potential PET-MAD, with D3's dispersion, relaxed 32 placings, and has a work of separation of 1.07 J/m² for this one", "AlSb ends, before relaxing and in one cell of its face, in AlSb, AlSb at 2.2 Å", "Lu₂Sn₂O₇ ends, before relaxing and in one cell of its face, in LuSnO₂, O₂ at 0.5 Å, Lu₂Sn₂O₆ at 2.0 Å (the cut goes through a plane of Lu₂Sn₂O₄, and leaves it partly filled, with LuSnO₂)"], "other_endings": [], "bonding": "shortest distance across 1.78 Å (O–Al, the film's atom first); contacts within 1.17 times their covalent radii and 0.7 Å of both atoms' shortest: O–Al 2.5 per nm² at 1.78 Å, O–Sb 1.2 per nm² at 2.05 Å", "structure": {"cell_A": [[4.359, 6.165, 0.0], [-8.719, 6.165, 0.0], [0.0, 0.0, 56.0]], "symbols": "Al Sb Al Sb Al Sb Al Sb Al Sb Al Sb Al Sb Al Sb Al Sb Al Sb Al Sb Al Sb Al Sb Al Sb Al Sb Al Sb Al Sb Al Sb Al Sb Al Sb Al Sb Al Sb Al Sb Al Sb Al Sb Al Sb Al Sb Al Sb Al Sb Al Sb Al Sb Al Sb Al Sb O O Lu Sn O O Lu Lu Sn Sn O O O O O O O O O O Lu Lu Sn Sn O O O O Lu Lu Sn Sn O O O O O O O O O O Lu Lu Sn Sn O O O O Lu Lu Sn Sn O O O O O O O O O O Lu Lu Sn Sn O O O O Lu Lu Sn Sn O O O O O O O O O O Lu Lu Sn Sn O O O O Lu Lu Sn Sn O O O O O O O O Lu Sn O O", "substrate_atoms": 66, "positions_from_the_learned_potential_A": [[-4.37, 6.65, 8.01], [-2.18, 7.9, 7.2], [-2.18, 9.22, 9.53], [-4.36, 10.77, 9.67], [-4.36, 6.19, 11.83], [-2.18, 7.74, 11.78], [-2.18, 9.25, 13.99], [-4.36, 10.79, 13.99], [-4.36, 6.17, 16.17], [-2.18, 7.71, 16.17], [-2.18, 9.25, 18.35], [-4.36, 10.79, 18.35], [-4.36, 6.17, 20.53], [-2.18, 7.71, 20.53], [-2.18, 9.25, 22.71], [-4.36, 10.79, 22.71], [-4.36, 6.17, 24.86], [-2.19, 7.73, 24.92], [-2.24, 9.15, 27.21], [-4.35, 10.8, 27.1], [-4.1, 6.56, 28.59], [-2.22, 8.01, 29.62], [-0.01, 0.49, 8.01], [-6.54, 7.9, 7.2], [-6.54, 9.22, 9.53], [0.0, 4.61, 9.67], [-0.0, 0.02, 11.83], [-6.54, 7.74, 11.78], [-6.54, 9.25, 13.99], [0.0, 4.62, 13.99], [0.0, 0.0, 16.17], [-6.54, 7.71, 16.17], [-6.54, 9.25, 18.35], [0.0, 4.62, 18.35], [-8.72, 6.17, 20.53], [-6.54, 7.71, 20.53], [2.18, 3.08, 22.71], [0.0, 4.62, 22.71], [-8.68, 6.14, 24.9], [-6.54, 7.73, 24.85], [2.17, 3.15, 26.98], [-0.05, 4.64, 27.09], [-8.5, 6.3, 29.21], [-6.34, 7.73, 29.02], [-0.01, 6.65, 8.01], [-2.18, 1.73, 7.2], [-2.18, 3.06, 9.53], [-4.36, 4.61, 9.67], [-0.0, 6.19, 11.83], [-2.18, 1.57, 11.78], [-2.18, 3.08, 13.99], [-4.36, 4.62, 13.99], [0.0, 6.17, 16.17], [-2.18, 1.54, 16.17], [-2.18, 3.08, 18.35], [-4.36, 4.62, 18.35], [0.0, 6.17, 20.53], [-2.18, 1.54, 20.53], [-2.18, 3.08, 22.71], [-4.36, 4.62, 22.71], [-0.05, 6.16, 24.89], [2.18, 7.64, 24.87], [-2.19, 3.11, 26.96], [-4.39, 4.53, 26.98], [-0.32, 6.22, 29.27], [2.07, 7.51, 28.96], [-0.02, 4.86, 48.8], [-2.07, 1.97, 48.8], [2.16, 5.75, 48.48], [-0.15, 2.78, 48.62], [0.18, 0.7, 48.48], [1.92, 3.18, 48.48], [-3.18, 2.63, 46.86], [-1.01, 5.69, 46.86], [-7.66, 5.88, 46.97], [-5.57, 8.84, 46.97], [1.27, 6.4, 46.77], [-3.03, 4.82, 46.8], [-5.85, 6.82, 46.93], [-4.9, 10.76, 47.33], [-0.76, 3.22, 46.8], [-1.02, 8.03, 47.04], [0.13, 0.52, 45.36], [-2.27, 10.83, 45.69], [-4.08, 8.27, 45.7], [2.08, 3.27, 45.36], [-4.31, 5.73, 45.37], [2.1, 5.83, 44.92], [0.04, 2.65, 45.09], [-2.06, 8.76, 45.42], [-0.09, 4.74, 44.82], [-2.03, 6.75, 44.9], [-4.51, 3.24, 44.89], [-1.97, 2.08, 44.82], [-5.37, 8.81, 43.4], [-7.57, 5.7, 43.4], [-1.12, 5.75, 43.38], [-3.27, 2.71, 43.37], [-5.44, 6.53, 43.46], [3.35, 4.94, 43.33], [0.78, 6.76, 43.35], [-2.93, 4.75, 43.34], [-2.9, 9.35, 43.51], [0.85, 2.08, 43.38], [-2.01, 6.75, 41.86], [-0.15, 4.75, 41.86], [-2.0, 2.11, 41.86], [-4.52, 3.24, 41.86], [2.19, 5.75, 41.63], [-4.34, 5.76, 41.63], [-2.17, 8.84, 41.63], [0.01, 2.67, 41.63], [-6.69, 4.75, 41.4], [0.17, 0.59, 41.4], [2.02, 3.23, 41.4], [-4.18, 8.27, 41.4], [-3.26, 2.67, 39.87], [-1.07, 5.75, 39.87], [-7.62, 5.75, 39.87], [-5.44, 8.84, 39.87], [1.08, 6.54, 39.87], [-3.23, 4.96, 39.87], [-5.77, 6.75, 39.87], [-5.1, 10.92, 39.87], [-0.76, 3.24, 39.87], [-1.39, 8.27, 39.87], [0.17, 0.59, 38.34], [-6.69, 4.75, 38.34], [-4.18, 8.27, 38.34], [2.02, 3.24, 38.34], [-4.35, 5.75, 38.11], [2.2, 5.76, 38.11], [0.01, 2.67, 38.11], [-2.17, 8.83, 38.11], [-0.15, 4.75, 37.88], [-2.01, 6.75, 37.88], [-4.52, 3.23, 37.88], [-2.0, 2.11, 37.88], [-5.38, 8.82, 36.42], [-7.61, 5.85, 36.43], [-1.08, 5.75, 36.37], [-3.25, 2.67, 36.37], [-5.44, 6.54, 36.29], [3.39, 4.94, 36.44], [0.82, 6.72, 36.36], [-2.94, 4.75, 36.35], [-2.94, 9.31, 36.19], [0.77, 2.07, 36.35], [-2.03, 6.74, 34.85], [-0.15, 4.71, 34.87], [-1.96, 2.17, 34.84], [-4.52, 3.23, 34.87], [2.21, 5.67, 34.76], [-4.18, 5.58, 34.52], [-2.1, 8.77, 34.33], [0.02, 2.66, 34.55], [-6.49, 4.65, 33.89], [0.21, 0.58, 34.37], [2.07, 3.22, 34.49], [-4.07, 8.17, 33.89], [-3.23, 2.59, 32.92], [-1.02, 5.78, 32.99], [-7.7, 5.8, 32.78], [-5.61, 8.88, 32.83], [1.21, 6.43, 33.08], [-2.98, 4.78, 32.99], [-6.15, 7.0, 32.45], [-5.09, 10.91, 33.05], [-0.59, 3.16, 32.68], [-1.02, 8.03, 32.75], [-4.28, 12.11, 30.93], [1.98, 3.59, 31.41], [2.23, 5.73, 31.42], [0.03, 3.15, 30.74], [-0.05, 5.36, 30.81], [-2.47, 1.83, 30.92]], "relaxed_positions_A": [[-4.37, 6.65, 8.01], [-2.18, 7.9, 7.2], [-2.18, 9.22, 9.53], [-4.36, 10.77, 9.67], [-4.36, 6.19, 11.83], [-2.18, 7.74, 11.78], [-2.18, 9.25, 13.99], [-4.36, 10.79, 13.99], [-4.36, 6.17, 16.17], [-2.18, 7.71, 16.17], [-2.18, 9.25, 18.35], [-4.36, 10.79, 18.35], [-4.36, 6.17, 20.53], [-2.18, 7.71, 20.53], [-2.18, 9.25, 22.71], [-4.36, 10.79, 22.71], [-4.35, 6.19, 24.86], [-2.16, 7.72, 24.91], [-2.2, 9.18, 27.15], [-4.29, 10.83, 27.12], [-4.09, 6.58, 28.61], [-2.17, 8.04, 29.58], [-0.01, 0.49, 8.01], [-6.54, 7.9, 7.2], [-6.54, 9.22, 9.53], [0.0, 4.61, 9.67], [-0.0, 0.02, 11.83], [-6.54, 7.74, 11.78], [-6.54, 9.25, 13.99], [0.0, 4.62, 13.99], [0.0, 0.0, 16.17], [-6.54, 7.71, 16.17], [-6.54, 9.25, 18.35], [0.0, 4.62, 18.35], [-8.72, 6.17, 20.53], [-6.54, 7.71, 20.53], [2.18, 3.08, 22.71], [0.0, 4.62, 22.71], [-8.65, 6.15, 24.91], [-6.52, 7.75, 24.88], [2.25, 3.12, 27.06], [0.01, 4.63, 27.11], [-8.44, 6.37, 29.23], [-6.25, 7.81, 29.22], [-0.01, 6.65, 8.01], [-2.18, 1.73, 7.2], [-2.18, 3.06, 9.53], [-4.36, 4.61, 9.67], [-0.0, 6.19, 11.83], [-2.18, 1.57, 11.78], [-2.18, 3.08, 13.99], [-4.36, 4.62, 13.99], [0.0, 6.17, 16.17], [-2.18, 1.54, 16.17], [-2.18, 3.08, 18.35], [-4.36, 4.62, 18.35], [0.0, 6.17, 20.53], [-2.18, 1.54, 20.53], [-2.18, 3.08, 22.71], [-4.36, 4.62, 22.71], [-0.01, 6.14, 24.9], [2.21, 7.64, 24.85], [-2.13, 3.12, 26.93], [-4.34, 4.55, 26.99], [-0.27, 6.25, 29.26], [2.11, 7.5, 28.95], [-0.06, 4.88, 48.73], [-2.11, 1.99, 48.73], [2.12, 5.78, 48.42], [-0.19, 2.8, 48.55], [0.14, 0.73, 48.42], [1.88, 3.2, 48.41], [-3.22, 2.65, 46.8], [-1.05, 5.71, 46.79], [-7.7, 5.9, 46.9], [-5.6, 8.86, 46.9], [1.23, 6.43, 46.7], [-3.06, 4.84, 46.73], [-5.89, 6.84, 46.87], [-4.93, 10.79, 47.26], [-0.8, 3.24, 46.73], [-1.06, 8.05, 46.97], [0.09, 0.54, 45.29], [-2.31, 10.85, 45.63], [-4.12, 8.29, 45.63], [2.05, 3.3, 45.29], [-4.35, 5.75, 45.31], [2.06, 5.85, 44.85], [0.01, 2.67, 45.03], [-2.1, 8.79, 45.36], [-0.13, 4.76, 44.76], [-2.07, 6.77, 44.83], [-4.55, 3.26, 44.83], [-2.01, 2.1, 44.76], [-5.41, 8.83, 43.33], [-7.61, 5.72, 43.33], [-1.15, 5.77, 43.31], [-3.31, 2.73, 43.31], [-5.48, 6.55, 43.39], [3.31, 4.96, 43.27], [0.74, 6.78, 43.28], [-2.96, 4.77, 43.28], [-2.94, 9.38, 43.44], [0.82, 2.1, 43.31], [-2.05, 6.77, 41.8], [-0.19, 4.77, 41.8], [-2.04, 2.13, 41.79], [-4.55, 3.26, 41.8], [2.16, 5.78, 41.57], [-4.38, 5.78, 41.56], [-2.2, 8.86, 41.56], [-0.03, 2.69, 41.57], [-6.73, 4.78, 41.34], [0.13, 0.61, 41.33], [1.99, 3.26, 41.33], [-4.22, 8.29, 41.34], [-3.29, 2.7, 39.8], [-1.11, 5.77, 39.8], [-7.65, 5.78, 39.8], [-5.47, 8.86, 39.8], [1.04, 6.56, 39.81], [-3.27, 4.98, 39.8], [-5.81, 6.77, 39.8], [-5.14, 10.94, 39.81], [-0.79, 3.26, 39.81], [-1.43, 8.29, 39.8], [0.13, 0.61, 38.27], [-6.73, 4.77, 38.27], [-4.22, 8.29, 38.27], [1.99, 3.26, 38.28], [-4.38, 5.78, 38.04], [2.16, 5.78, 38.04], [-0.02, 2.69, 38.04], [-2.2, 8.86, 38.04], [-0.19, 4.78, 37.81], [-2.04, 6.77, 37.81], [-4.55, 3.26, 37.81], [-2.04, 2.13, 37.82], [-5.2, 8.84, 36.27], [-7.69, 6.0, 36.37], [-1.13, 5.76, 36.31], [-3.29, 2.68, 36.31], [-5.47, 6.58, 36.26], [3.38, 4.97, 36.39], [0.79, 6.72, 36.32], [-3.0, 4.78, 36.32], [-2.96, 9.26, 36.15], [0.6, 2.04, 36.29], [-2.07, 6.73, 34.79], [-0.16, 4.73, 34.81], [-2.02, 2.24, 34.78], [-4.56, 3.25, 34.82], [2.06, 5.52, 34.73], [-4.25, 5.54, 34.47], [-2.12, 8.76, 34.27], [-0.05, 2.67, 34.48], [-6.51, 4.62, 33.83], [0.22, 0.61, 34.31], [2.02, 3.22, 34.51], [-4.15, 8.26, 34.01], [-3.23, 2.58, 32.88], [-1.05, 5.8, 32.94], [-7.72, 5.79, 32.76], [-5.66, 8.89, 32.83], [1.18, 6.45, 33.1], [-3.02, 4.8, 32.97], [-6.12, 6.97, 32.58], [-5.14, 10.92, 33.05], [-0.74, 3.18, 32.66], [-1.04, 8.01, 32.71], [-4.31, 12.14, 30.94], [1.81, 3.65, 31.56], [2.19, 5.75, 31.44], [-0.06, 3.21, 30.73], [-0.07, 5.42, 30.83], [-2.51, 1.78, 30.94]], "largest_force_eV_per_A": 0.071}, "notes_on_the_results": {"warnings": ["In the slab of Lu₂Sn₂O₇, the elements' potentials have shifted from the bulk's by amounts that differ by 0.45 eV, and their mean places its edges.", "Lu₂Sn₂O₇'s bare levels, and so the dipole, are those of its partly filled plane, and may be far from a real surface's. So may the line-up, where the crystals hardly bond.", "The crystals have begun to react or mix, and the values include that. These atoms have lost at least half of their shortest bonds to their own crystal, and are bonded to the other: 1 O of Lu₂Sn₂O₇ (from Sn to Al) and 1 O of Lu₂Sn₂O₇ (from Sn to Sb)."]}, "run_times": ["structure search with the learned potential PET-MAD and D3 (176 atoms): 639 s on 16 vCPUs (AMD EPYC).", "r²SCAN+rVV10 potentials and edges of a bulk crystal in our DFT code (2 atoms): 8 s on 16 vCPUs (AMD EPYC).", "HSE06 band edges of a bulk crystal in our DFT code (2 atoms): 15 s on 16 vCPUs (AMD EPYC).", "r²SCAN+rVV10 potentials and edges of a bulk crystal in our DFT code (22 atoms): 13 s on 16 vCPUs (Intel Xeon).", "HSE06 band edges of a bulk crystal in our DFT code (22 atoms): 126 s on 60 vCPUs (AMD EPYC).", "r²SCAN+rVV10 relaxation of a slab in our DFT code, 3 runs (110 to 176 atoms): 293 to 4,190 s each on 16 vCPUs (AMD EPYC, Intel Xeon).", "r²SCAN+rVV10 single point of a slab in our DFT code, 2 runs (110 to 176 atoms): 129 to 1,978 s each on 16 vCPUs (AMD EPYC, Intel Xeon).", "r²SCAN+rVV10 relaxation of a slab in our DFT code (66 atoms): 26 s on 16 vCPUs (AMD EPYC).", "r²SCAN+rVV10 single point of a slab in our DFT code (66 atoms): 31 s on 16 vCPUs (AMD EPYC)."]}